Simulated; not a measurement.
{"series": "Wet etching by H₂O₂ with HCl, as an oxidant, with 3 further water molecules: Si–SiH₃, with H or OH on the centre", "what_changes": "the number of OH groups on the centre", "about": "These values are gathered from the members' own records, and the series may have further members that aren't given here. A pair of members is compared in the methods that have both. The methods disagree on it if two put it in opposite orders, each by more than any stated margin, and it's otherwise too close to tell if one is within that margin. Signs are counted likewise. A percentage is null where the mean size is within the margin. Agreement between methods doesn't show that they're right.", "quantities": [{"quantity": "the free-energy barrier at 25 °C, in kJ/mol, as the largest rise from the separate reactants, their complex or an intermediate", "methods_and_checks": ["Each cluster is a free molecule, whose name gives the bond that breaks after a dash, or as atoms 1 and 2 of its SMILES, and one step's rate isn't a film's etch rate. The functionals' values are def2-TZVPD single points by PySCF 2.15.1, in SMD water unless another continuum is named, on B3LYP-D4's structures, which a learned potential proposed, and with B3LYP-D4's vibrations. Any CCSD(T) is Psi4 1.11's DLPNO, with MP2's correction to the basis limit and ωB97M-V's solvation. The separate reactants are the cluster alone, and the etchant with its waters, each at 1 mol/L but for water, which is pure. Every method's barrier is along the path whose top is the lowest found by ωB97M-V, though it may start from a minimum beside that path, and every method's highest free energy is on that same path, which needn't be the lowest by the other methods. These calculations missed their check against measurements. ωB97M-V's barriers are 13 kJ/mol (17%) off on average for molecules in water, and order 49 of 53 clearly different pairs rightly, but its differences are about as far off as the measured ones are large. Against films' etch rates it's 27 kJ/mol (30%) off for Si, Ge and their compounds, and 44 (54%) too low for metals' oxides. It orders only 24 of 35 clear pairs of films rightly, and wrongly makes nitride faster than silica in dilute HF, and Ge slower than Si in H₂O₂.", "In our oxidations by peroxides, ωB97M-V is on average 14 kJ/mol (about 12% of the barrier) above CCSD(T) at 100 highest saddles whose O–O is over 1.7 Å, by up to 49, but on average level with it at 292 shorter ones. So a barrier with a long O–O is probably too high, and its choice between two mechanisms with unlike O–O lengths is unreliable.", "The products' complex is the lowest oxidised form that was found, which may lie further steps beyond the last saddle.", "The etchant's parts start together, and the cost of bringing them together from a dilute bath is left out."], "members": [{"member": "SiH₃–SiH₃", "note": "Oxidation in several steps. Its zero leaves out the coming together of Cl⁻, H₃O⁺ and H₂O₂ from a dilute bath, whose free energy is +42 kJ/mol by ωB97M-V at 1 mol/L, from three waters round each. Its record lists a doubt.", "ωB97M-V": 134.4, "LC-ωPBE-D3(BJ)": 146.1, "CCSD(T)": 143.4, "ωB97M-V in C-PCM": 145.5}, {"member": "SiH₂(OH)–SiH₃", "note": "Oxidation in several steps. Its zero leaves out the coming together of Cl⁻, H₃O⁺ and H₂O₂ from a dilute bath, whose free energy is +42 kJ/mol by ωB97M-V at 1 mol/L, from three waters round each.", "ωB97M-V": 93.2, "PBE0-D3(BJ)": 81.9, "r²SCAN-D4": 49.8, "LC-ωPBE-D3(BJ)": 112.5, "CCSD(T)": 89.7, "ωB97M-V in C-PCM": 91.2}, {"member": "SiH(OH)₂–SiH₃", "note": "Oxidation in several steps. Its zero leaves out the coming together of Cl⁻, H₃O⁺ and H₂O₂ from a dilute bath, whose free energy is +42 kJ/mol by ωB97M-V at 1 mol/L, from three waters round each.", "ωB97M-V": 93.3, "PBE0-D3(BJ)": 75.2, "r²SCAN-D4": 46.8, "LC-ωPBE-D3(BJ)": 111.7, "CCSD(T)": 81.5, "ωB97M-V in C-PCM": 89.2}, {"member": "Si(OH)₃–SiH₃", "note": "Oxidation in several steps. Its zero leaves out the coming together of Cl⁻, H₃O⁺ and H₂O₂ from a dilute bath, whose free energy is +42 kJ/mol by ωB97M-V at 1 mol/L, from three waters round each.", "ωB97M-V": 90.4, "PBE0-D3(BJ)": 74.7, "r²SCAN-D4": 58.2, "LC-ωPBE-D3(BJ)": 107.0, "ωB97M-V in C-PCM": 82.8}]}, {"quantity": "the path's highest free energy above the separate reactants at 25 °C, in kJ/mol", "methods_and_checks": ["Each cluster is a free molecule, whose name gives the bond that breaks after a dash, or as atoms 1 and 2 of its SMILES, and one step's rate isn't a film's etch rate. The functionals' values are def2-TZVPD single points by PySCF 2.15.1, in SMD water unless another continuum is named, on B3LYP-D4's structures, which a learned potential proposed, and with B3LYP-D4's vibrations. Any CCSD(T) is Psi4 1.11's DLPNO, with MP2's correction to the basis limit and ωB97M-V's solvation. The separate reactants are the cluster alone, and the etchant with its waters, each at 1 mol/L but for water, which is pure. Every method's barrier is along the path whose top is the lowest found by ωB97M-V, though it may start from a minimum beside that path, and every method's highest free energy is on that same path, which needn't be the lowest by the other methods. These calculations missed their check against measurements. ωB97M-V's barriers are 13 kJ/mol (17%) off on average for molecules in water, and order 49 of 53 clearly different pairs rightly, but its differences are about as far off as the measured ones are large. Against films' etch rates it's 27 kJ/mol (30%) off for Si, Ge and their compounds, and 44 (54%) too low for metals' oxides. It orders only 24 of 35 clear pairs of films rightly, and wrongly makes nitride faster than silica in dilute HF, and Ge slower than Si in H₂O₂.", "In our oxidations by peroxides, ωB97M-V is on average 14 kJ/mol (about 12% of the barrier) above CCSD(T) at 100 highest saddles whose O–O is over 1.7 Å, by up to 49, but on average level with it at 292 shorter ones. So a barrier with a long O–O is probably too high, and its choice between two mechanisms with unlike O–O lengths is unreliable.", "The products' complex is the lowest oxidised form that was found, which may lie further steps beyond the last saddle.", "The etchant's parts start together, and the cost of bringing them together from a dilute bath is left out."], "members": [{"member": "SiH₃–SiH₃", "ωB97M-V": 134.4, "LC-ωPBE-D3(BJ)": 146.1, "CCSD(T)": 143.4, "ωB97M-V in C-PCM": 145.5}, {"member": "SiH₂(OH)–SiH₃", "ωB97M-V": 93.2, "PBE0-D3(BJ)": 81.9, "r²SCAN-D4": 49.8, "LC-ωPBE-D3(BJ)": 112.5, "CCSD(T)": 89.7, "ωB97M-V in C-PCM": 91.2}, {"member": "SiH(OH)₂–SiH₃", "ωB97M-V": 93.3, "PBE0-D3(BJ)": 75.2, "r²SCAN-D4": 46.8, "LC-ωPBE-D3(BJ)": 111.7, "CCSD(T)": 81.5, "ωB97M-V in C-PCM": 89.2}, {"member": "Si(OH)₃–SiH₃", "ωB97M-V": 90.4, "PBE0-D3(BJ)": 74.7, "r²SCAN-D4": 58.2, "LC-ωPBE-D3(BJ)": 107.0, "ωB97M-V in C-PCM": 82.8}]}]}